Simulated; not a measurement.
{"title": "Ar dissolved in NbSi₂, between its sites and at its vacancies", "series": ["Ar in silicides, at vacancies", "Ar in silicides, between the sites", "Light impurities in NbSi₂, at Nb vacancies", "Light impurities in NbSi₂, at Si vacancies", "Light impurities in NbSi₂, between the sites"], "method": "Plane-wave PAW DFT in VASP 6.6.1, in a neutral periodic cell of the ideal crystal, of fixed size, with no spin–orbit coupling. The supercells have no spin, though PBEsol tested the guest's main structures for a moment. The learned potentials PET-OMat-S 1.0 and PET-MAD-S 1.6 proposed structures and shaped the optimiser's steps, and give none of the values. r²SCAN relaxed them with quicker settings: a coarse 2×2×2 k-mesh, a smearing of 0.2 eV, a cutoff of 400 eV, and softer PAW datasets, some with fewer semicore shells. Those also gave the guest's force constants, by central differences with the host held still. Its final energies are single points at 500 eV, with the recommended or harder datasets, on a 5×4×4 mesh in the coarse mesh's density (Harris's energy), extrapolated from a smearing of 0.1 eV to none. For those each structure was given any symmetry that it had within 0.1 Å, and stretched to those datasets' lattice, which was relaxed at 800 eV. r²SCAN+rVV10, PBEsol and RPBE gave single points at those structures on the coarse mesh, stretched to each one's own lattice (for r²SCAN+rVV10 only to first order, by the pressure), and take r²SCAN's correction for the mesh and its force constants. Each relaxed its own gases and elements.", "search": "Each potential relaxed the guest from starts all over the crystal and within 2.8 Å of each vacancy, and shook the lowest forms. Forms with a neighbour of another element in the vacancy, and the guest at that neighbour's site, were also sought. r²SCAN screened the unlike low ones by single points, and relaxed the likeliest. A lower form can be missed, and the guest meets no other defect or guest. Twenty random cases were searched again, harder and from another seed but with the same potentials. They gave no lower interstitial, and one trap that was 0.04 eV lower. ", "definitions": "A solution energy is that of putting one guest atom in the crystal, in the lowest form found, and is positive where that costs energy. It's static unless it has the zero-point energies, of the guest and the gas alone. At a vacancy the guest may take the empty site or lie beside it, and the removed atom joins its own pure element (body-centred cubic Nb; diamond-cubic Si), so those energies are lower in a crystal that is poor in that element, and the sites are not for one equilibrium. A binding energy is that gained when an interstitial guest meets a vacancy that is already there. A solubility is the guests per host atom in equilibrium with 1 bar of each named gas, for an ideal gas and guests that don't meet. Above about −2 it only says how far the guest's activity must fall for the solution to be dilute, and any compound that the guest forms with the host would cap it. Values at a temperature count the guest's own harmonic vibrations and its equivalent places, but not the host's vibrations, expansion, melting or changes of phase, which can be worth a decade or two. A relaxation volume is the defect's swelling of the crystal at a fixed shape: the rise in the cell's pressure times its volume, over the bulk modulus for an even scaling of the perfect crystal. A free crystal's can differ much where the crystal is anisotropic or its atoms shift under pressure, and a small one even in sign. The strain energy is roughly what the even swelling would release, and hasn't been taken off.", "known_errors": "We found no sound measurement for this sort of guest and host, so these values are unchecked. In tests, a still finer mesh moved solution and binding energies by up to 0.07 eV (6%) in eight cases, harder datasets at 600 eV by up to 0.04 eV (1%) in six, and a self-consistent density moved five solution energies by up to 0.03 eV (1%). Seventeen metals' vacancies were within 3% of a second program's. The fine mesh's own correction can be 0.6 eV (20 to 60%), so the other methods, which borrow it, aren't wholly independent. The cell's size wasn't tested. Relaxation volumes come from the coarse mesh, and were up to 12% off for five interstitials, and probably about 20% for copper's vacancy, though one doubtful test gave 50%.", "doubts": ["Some of these results are doubtful; see the notes after them."], "host": {"name": "NbSi₂", "structure": "CrSi₂ type", "space_group": "P6_222 (180)", "r²SCAN lattice constants, Å": [4.794, 4.794, 6.579], "r²SCAN bulk modulus, under a uniform stretch with no relaxation, GPa": 185, "supercell": "162 sites, about 13 Å or more from their images", "formation energy, eV per atom": {"r²SCAN": -0.53, "r²SCAN+rVV10": -0.56, "PBEsol": -0.66, "RPBE": -0.53}, "r²SCAN mean Bader charges, e": {"Nb": 0.88, "Si": -0.44}}, "forms": {"as an interstitial": {"solution energy, eV": {"from Ar gas": {"static": {"r²SCAN": 10.58, "r²SCAN+rVV10": 10.49, "PBEsol": 10.32, "RPBE": 10.75}, "with zero-point energies": {"r²SCAN": 10.62, "r²SCAN+rVV10": 10.53, "PBEsol": 10.37, "RPBE": 10.8}}}, "agreement": "r²SCAN, r²SCAN+rVV10, PBEsol and RPBE put the static solution energy from Ar gas from 10.32 to 10.75 eV, a spread of 4% of r²SCAN's value.", "log₁₀ of the solubility in this form": {"under Ar": {"100 °C": {"r²SCAN": -149.6, "r²SCAN+rVV10": -148.5, "PBEsol": -146.8, "RPBE": -152.1}, "400 °C": {"r²SCAN": -85.8, "r²SCAN+rVV10": -85.2, "PBEsol": -84.4, "RPBE": -87.1}, "800 °C": {"r²SCAN": -56.1, "r²SCAN+rVV10": -55.7, "PBEsol": -55.3, "RPBE": -56.9}}}, "r²SCAN's lowest form": {"form": "The guest is on a site of Si, 0.23 Å from its centre. Site with no atom of its own within 0.7 Å: Si (2.6 Å from the guest). An atom of Si (3.0 Å from the guest) lies off the sites, or shares one. An atom of Si (3.5 Å from the guest) lies off the sites, or shares one.", "guest's nearest atoms' distances, Å": {"Nb": [2.68, 2.69, 2.8, 2.89, 3.0], "Si": [2.81, 2.94, 2.96, 2.96, 2.98, 3.23, 3.26, 3.29, 3.38]}, "guest's Bader charge, e": -0.22, "guest's Bader volume, Å³": 15.2, "quanta of the guest's vibrations, meV": [22, 25, 27], "relaxation volume, Å³": 28.4, "strain energy of the fixed cell, eV": 0.2, "atoms around the guest (x y z from it, Å)": "Nb -1.07 0.62 2.38; Nb 0.19 -1.59 -2.16; Nb 0.18 2.79 0.10; Si 0.18 1.53 -2.35; Nb -2.39 -1.62 0.11; Si 1.44 -0.80 2.43; Si -2.19 1.93 0.50; Si 2.64 1.34 0.10; Si 0.07 -2.98 0.08; Nb 2.59 -1.52 0.11; Si 2.48 -0.09 -2.08; Si 1.34 1.91 2.27; Si -2.14 -0.62 -2.43; Si -1.06 -2.25 2.29; Si -3.31 0.60 -0.95"}, "other low forms": [{"static energy over that form, eV": {"r²SCAN": 0.01, "r²SCAN+rVV10": -0.02, "PBEsol": -0.16, "RPBE": -0.02}, "in r²SCAN": {"form": "The guest lies 1.28 Å from the nearest site, which is one of Si. Sites with no atom of their own within 0.7 Å: Si (1.3 Å from the guest), Si (1.3 Å from the guest). An atom of Si (2.5 Å from the guest) lies off the sites, or shares one. An atom of Si (2.5 Å from the guest) lies off the sites, or shares one.", "guest's nearest atoms' distances, Å": {"Nb": [2.47, 2.47], "Si": [2.49, 2.49, 2.84, 2.84, 2.85, 2.85]}, "guest's Bader charge, e": -0.32, "guest's Bader volume, Å³": 14.1, "quanta of the guest's vibrations, meV": [25, 31, 39], "relaxation volume, Å³": 25.7, "strain energy of the fixed cell, eV": 0.16, "atoms around the guest (x y z from it, Å)": "Nb -0.02 2.21 -1.10; Nb -0.02 -2.21 1.10; Si 0.03 1.75 1.78; Si 0.03 -1.75 -1.78; Si -2.51 0.73 -1.09; Si -2.51 -0.73 1.09; Si 2.53 0.66 -1.13; Si 2.53 -0.66 1.13; Nb -2.44 2.11 1.13; Nb -2.44 -2.11 -1.13; Nb 2.48 2.14 1.11; Nb 2.48 -2.14 -1.11"}}, {"static energy over that form, eV": {"r²SCAN": 0.1, "r²SCAN+rVV10": 0.07, "PBEsol": 0.02, "RPBE": 0.08}, "in r²SCAN": {"form": "The guest is on a site of Si, 0.2 Å from its centre. Site with no atom of its own within 0.7 Å: Si (2.4 Å from the guest). An atom of Si (3.2 Å from the guest) lies off the sites, or shares one. An atom of Si (3.2 Å from the guest) lies off the sites, or shares one.", "guest's nearest atoms' distances, Å": {"Nb": [2.71, 2.71, 2.75, 2.75, 3.18], "Si": [2.82, 2.82, 3.0, 3.0, 3.16, 3.16, 3.18, 3.18, 3.45, 3.45]}, "guest's Bader charge, e": -0.22, "guest's Bader volume, Å³": 15.0, "quanta of the guest's vibrations, meV": [23, 24, 27], "relaxation volume, Å³": 25.0, "strain energy of the fixed cell, eV": 0.15, "atoms around the guest (x y z from it, Å)": "Nb 2.17 -1.61 0.00; Nb -0.31 2.69 0.00; Nb -0.25 -1.57 -2.24; Nb -1.48 0.57 2.24; Si 1.15 -0.91 2.40; Si -0.21 1.45 -2.40; Si -0.34 -2.98 -0.01; Si -2.76 1.20 0.01; Si 2.01 -0.31 -2.42; Si 0.74 1.89 2.42; Si 2.10 2.30 0.63; Si 3.04 0.67 -0.63; Nb -2.75 -1.59 0.00; Si -1.43 -2.25 2.18; Si -2.67 -0.12 -2.18"}}]}, "at the Nb vacancy": {"lone vacancy's formation energy, eV": {"r²SCAN": 3.98, "r²SCAN+rVV10": 4.06, "PBEsol": 3.86, "RPBE": 3.6}, "solution energy, with the making of the vacancy, eV": {"from Ar gas": {"static": {"r²SCAN": 10.22, "r²SCAN+rVV10": 10.13, "PBEsol": 9.64, "RPBE": 10.03}, "with zero-point energies": {"r²SCAN": 10.26, "r²SCAN+rVV10": 10.17, "PBEsol": 9.68, "RPBE": 10.07}}}, "binding energy, eV": {"static": {"r²SCAN": 4.34, "r²SCAN+rVV10": 4.42, "PBEsol": 4.54, "RPBE": 4.32}, "with zero-point energies": {"r²SCAN": 4.33, "r²SCAN+rVV10": 4.42, "PBEsol": 4.55, "RPBE": 4.32}}, "agreement": "r²SCAN, r²SCAN+rVV10, PBEsol and RPBE put the static binding energy from 4.32 to 4.54 eV, a spread of 5% of r²SCAN's value.", "log₁₀ of the vacancies per host atom that would trap half of the guests": {"100 °C": {"r²SCAN": -58.5, "r²SCAN+rVV10": -59.8, "PBEsol": -61.9, "RPBE": -58.4}, "400 °C": {"r²SCAN": -32.4, "r²SCAN+rVV10": -33.1, "PBEsol": -34.5, "RPBE": -32.3}, "800 °C": {"r²SCAN": -20.2, "r²SCAN+rVV10": -20.7, "PBEsol": -21.6, "RPBE": -20.2}}, "in r²SCAN": {"form": "The guest lies 0.77 Å from the nearest site, which is one of Nb. Site with no atom of its own within 0.7 Å: Nb (0.8 Å from the guest).", "guest's nearest atoms' distances, Å": {"Si": [2.55, 2.55, 2.64, 2.64, 2.98, 2.98, 3.03, 3.03], "Nb": [3.16, 3.16]}, "guest's Bader charge, e": -0.24, "guest's Bader volume, Å³": 15.4, "quanta of the guest's vibrations, meV": [24, 26, 35], "relaxation volume, Å³": 14.1, "strain energy of the fixed cell, eV": 0.05, "atoms around the guest (x y z from it, Å)": "Si 0.37 0.65 2.43; Si 0.37 -0.65 -2.43; Si 2.02 1.70 -0.21; Si 2.02 -1.70 0.21; Si -1.91 0.65 -2.20; Si -1.91 -0.65 2.20; Si -0.78 2.93 -0.01; Si -0.78 -2.93 0.01; Nb 0.44 2.14 -2.28; Nb 0.44 -2.14 2.28; Si -3.08 1.28 0.01; Si -3.08 -1.28 -0.01"}}, "at the Si vacancy": {"lone vacancy's formation energy, eV": {"r²SCAN": 2.42, "r²SCAN+rVV10": 2.56, "PBEsol": 2.78, "RPBE": 2.31}, "solution energy, with the making of the vacancy, eV": {"from Ar gas": {"static": {"r²SCAN": 7.66, "r²SCAN+rVV10": 7.56, "PBEsol": 7.53, "RPBE": 7.92}, "with zero-point energies": {"r²SCAN": 7.71, "r²SCAN+rVV10": 7.61, "PBEsol": 7.57, "RPBE": 7.96}}}, "binding energy, eV": {"static": {"r²SCAN": 5.34, "r²SCAN+rVV10": 5.48, "PBEsol": 5.58, "RPBE": 5.14}, "with zero-point energies": {"r²SCAN": 5.33, "r²SCAN+rVV10": 5.48, "PBEsol": 5.59, "RPBE": 5.15}}, "agreement": "r²SCAN, r²SCAN+rVV10, PBEsol and RPBE put the static binding energy from 5.14 to 5.58 eV, a spread of 8% of r²SCAN's value.", "log₁₀ of the vacancies per host atom that would trap half of the guests": {"100 °C": {"r²SCAN": -71.7, "r²SCAN+rVV10": -73.8, "PBEsol": -75.7, "RPBE": -69.3}, "400 °C": {"r²SCAN": -39.6, "r²SCAN+rVV10": -40.7, "PBEsol": -42.0, "RPBE": -38.2}, "800 °C": {"r²SCAN": -24.7, "r²SCAN+rVV10": -25.4, "PBEsol": -26.2, "RPBE": -23.8}}, "in r²SCAN": {"form": "The guest is on a site of Si, 0.07 Å from its centre.", "guest's nearest atoms' distances, Å": {"Nb": [2.67, 2.67, 2.76, 2.76, 3.05], "Si": [2.82, 2.84, 2.84, 2.95, 2.95, 3.13, 3.13, 3.37, 3.37]}, "guest's Bader charge, e": -0.24, "guest's Bader volume, Å³": 14.7, "quanta of the guest's vibrations, meV": [26, 28, 29], "relaxation volume, Å³": 9.6, "strain energy of the fixed cell, eV": 0.02, "atoms around the guest (x y z from it, Å)": "Nb 1.34 -0.65 2.22; Nb 0.11 1.48 -2.22; Nb -2.34 1.47 0.01; Nb 0.11 -2.76 -0.01; Si -2.44 -1.41 0.00; Si -1.25 0.82 2.41; Si 0.08 -1.49 -2.41; Si 0.22 2.94 -0.01; Si 2.66 -1.28 0.01; Nb 2.65 1.53 0.00; Si -2.25 0.06 -2.18; Si -1.07 -1.97 2.18; Si 2.56 0.05 -2.19; Si 1.33 2.19 2.19"}}}, "notes_on_the_results": {"doubts": ["In the lowest interstitial at least one of the host's atoms has left its own site, which may take a high barrier. The values assume that such an atom stays near, though it may go off altogether and leave the guest with a vacancy."]}, "run_times": ["a perfect crystal, relaxed in r²SCAN in VASP, 4 runs (1 to 9 atoms): 56 to 686 s each on 32 vCPUs (AMD EPYC, Intel Xeon).", "a perfect crystal, relaxed in PBEsol in VASP, 3 runs (1 to 9 atoms): 35 to 513 s each on 32 vCPUs (AMD EPYC).", "a perfect crystal, relaxed in RPBE in VASP, 3 runs (1 to 9 atoms): 33 to 371 s each on 32 vCPUs (AMD EPYC, Intel Xeon).", "a perfect crystal, relaxed in r²SCAN+rVV10 in VASP, 3 runs (1 to 9 atoms): 77 to 641 s each on 32 vCPUs (AMD EPYC).", "a reference gas, relaxed in r²SCAN in VASP, with its vibrations (1 atoms): 55 s on 16 vCPUs (AMD EPYC).", "a reference gas, relaxed in PBEsol in VASP, with its vibrations (1 atoms): 25 s on 16 vCPUs (Intel Xeon).", "a reference gas, relaxed in RPBE in VASP, with its vibrations (1 atoms): 31 s on 16 vCPUs (AMD EPYC).", "a reference gas, relaxed in r²SCAN+rVV10 in VASP, with its vibrations (1 atoms): 80 s on 16 vCPUs (Intel Xeon).", "single points in r²SCAN and r²SCAN+rVV10 in VASP, with Bader charges by critic2, and r²SCAN's levels on the fine mesh, 13 runs (161 to 163 atoms): 4,396 to 16,622 s each on 32 vCPUs (AMD EPYC, Intel Xeon).", "a PBEsol single point in VASP, on the coarse mesh, 13 runs (161 to 163 atoms): 1,119 to 3,272 s each on 16 vCPUs (AMD EPYC, Intel Xeon).", "a RPBE single point in VASP, on the coarse mesh, 13 runs (161 to 163 atoms): 1,099 to 3,029 s each on 16 vCPUs (AMD EPYC, Intel Xeon).", "a search for forms and paths with the learned potential PET-OMat-S 1.0, which only proposes structures (163 atoms): 854 s on 8 vCPUs (Intel Xeon).", "a search for forms and paths with the learned potential PET-MAD-S 1.6, which only proposes structures (163 atoms): 1,342 s on 8 vCPUs (Intel Xeon).", "the choice of the next runs, with any further paths from the learned potential PET-OMat-S 1.0, 11 runs: 1 to 341 s each on 4 vCPUs (AMD EPYC, Intel Xeon).", "a r²SCAN single point in VASP, to screen a proposed structure, 59 runs (161 to 163 atoms): 901 to 5,498 s each on 16 vCPUs (AMD EPYC, Intel Xeon).", "a r²SCAN relaxation in VASP, with the guest's force constants, 9 runs (162 to 163 atoms): 5,297 to 14,930 s each on 32 vCPUs (AMD EPYC, Intel Xeon).", "a r²SCAN search for a saddle in VASP, with the guest's force constants and a descent to its ends, 7 runs (163 atoms): 2,603 to 29,266 s each on 32 vCPUs (AMD EPYC).", "PBEsol single points in VASP, with and without spin, 4 runs (162 to 163 atoms): 2,875 to 7,629 s each on 16 vCPUs (AMD EPYC, Intel Xeon).", "a search for single sites' forms with the learned potential PET-MAD-S 1.6, which only proposes structures, 2 runs (161 atoms): 703 to 851 s each on 4 vCPUs (AMD EPYC).", "a search for single sites' forms with the learned potential PET-OMat-S 1.0, which only proposes structures, 2 runs (161 atoms): 468 to 599 s each on 4 vCPUs (AMD EPYC).", "a r²SCAN relaxation in VASP, 2 runs (161 atoms): 1,862 to 2,012 s each on 32 vCPUs (AMD EPYC).", "a search for the guest's forms at a vacancy with the learned potential PET-OMat-S 1.0, which only proposes structures, 4 runs (162 atoms): 111 to 271 s each on 8 vCPUs (AMD EPYC, Intel Xeon).", "a search for the guest's forms at a vacancy with the learned potential PET-MAD-S 1.6, which only proposes structures, 2 runs (162 atoms): 275 to 303 s each on 8 vCPUs (Intel Xeon)."]}